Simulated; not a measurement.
{"formula": "Pd3In2Se2", "space_group": "R-3m", "property": "plasma frequency and Fermi velocity", "method": {"name": "r²SCAN", "program": "The DFT code and BoltzTraP2 26.3.1", "known_error": "In our tests on 28 metals, its plasma frequencies missed the measured ones by 13% in the median and were mostly too high, most of all in the magnets Fe and FeSn, at 1.7 and 2.6 times the measured."}, "notes": ["BoltzTraP2 interpolated the bands from 3281 irreducible k-points. The sums over the Fermi surface are at 300 K, without spin–orbit coupling. The plasma frequency is Drude's, unscreened. All electrons are taken to have one mean free path λ, which isn't calculated. Correlations that make electrons heavier are left out."], "structure": {"cell": {"a": 5.779, "c": 14.405}, "sites": [["Pd", "9d", 0.5, 0, 0.5], ["In", "3a", 0, 0, 0], ["In", "3b", 0, 0, 0.5], ["Se", "6c", 0, 0, 0.2916]], "relaxed_in": "r²SCAN", "starting_structure": "a guess, made by putting other elements into another crystal's structure, and relaxing or resizing it with learned potentials"}, "values": {"plasma_frequency_eV": 2.89, "rms_fermi_velocity_1e5_m_per_s": 3.8, "resistivity_times_mean_free_path_1e-16_ohm_m2": 26.5, "lowest_plasma_frequency_eV": 2.74, "highest_plasma_frequency_eV": 2.96, "resistivity_times_mean_free_path_along_best_axis_1e-16_ohm_m2": 26.0, "resistivity_times_mean_free_path_along_worst_axis_1e-16_ohm_m2": 26.7}, "ground_state": {"method": "r²SCAN", "program": "dft", "energy_above_hull_meV_per_atom": 69, "magnetic_order": "none"}, "notes_on_the_results": {"notes": ["The plasma frequency is 2.96 eV in the ab plane and 2.74 along c, with a root mean square of 2.89. On their own k-mesh, these sums have 0.44 states per eV and atom at the Fermi level.", "The resistivity times λ is 26.7 × 10⁻¹⁶ Ω m² in the ab plane and 26.0 along c, with a harmonic mean of 26.5."]}, "run_times": {"this_property": ["r²SCAN single point with band energies, 2 runs (7 atoms, 7×7×7 k-mesh): 14 s (bands at 65 k-points) and 17 s (bands at 189 k-points) on 4 vCPUs (AMD EPYC).", "r²SCAN single point with band energies, 8 runs (7 atoms, 7×7×7 k-mesh): from 8 s (bands at 417 k-points) to 23 s (bands at 1,640 k-points) on 16 vCPUs (AMD EPYC), summing to 2.1 min.", "BoltzTraP2, band interpolation and Boltzmann transport, 4 runs (7 atoms, 5 bands): from 4 s (65 irreducible k-points) to 9 s (1,156 irreducible k-points) on 4 vCPUs (Intel Xeon), summing to 23 s.", "BoltzTraP2, band interpolation and Boltzmann transport (7 atoms, 5 bands, 3,281 irreducible k-points): 60 s on 32 vCPUs (AMD EPYC).", "Together these used 69 vCPU-minutes."]}}